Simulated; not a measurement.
{"formula": "Sr2Te3O8", "space_group": "C2/c", "property": "dielectric response", "method": {"name": "r²SCAN perturbation theory, at 0 K", "program": "dft", "known_error": "In our tests against measurements, in r²SCAN, electronic permittivities of main-group and closed-shell compounds were typically 4% too high (65 crystals), and static ones under 20 were 4% off (85, mostly measured at room temperature)."}, "notes": ["The indices and the reflectance, at normal incidence, hold well below the gap and above the vibrations, and the polarisability is by Clausius and Mossotti's relation. A single permittivity is a mean over directions, and the single index and the reflectance follow from the mean electronic permittivity. The principal indices are listed lowest first, and the birefringence is their spread.", "Tensors have x along a and y in the plane of a and b, and a Born tensor is that of the atom at its site's listed position, with a row for each direction of the field. An element's sites are numbered in the structure's order.", "The listed frequencies are harmonic, at Γ and transverse, with each degenerate set given once. Stability away from Γ wasn't calculated.", "The values leave out spin–orbit coupling.", "The remaining notes are on the crystal's structure and ground state.", "The gap in r²SCAN is typically 20 to 30% too narrow, by our tests."], "caution": "Some of these results are doubtful; see the notes after them.", "values": {"static_permittivity": 7.93, "electronic_permittivity": 2.86, "ionic_permittivity": 5.06, "refractive_index": 1.69, "principal_refractive_indices": [1.614, 1.647, 1.81], "birefringence": 0.196, "reflectance_below_the_gap": 0.066, "electronic_polarisability_Å3_per_formula_unit": 25.8, "static_permittivity_tensor": [[10.1, 0, -2.16], [0, 5.43, 0], [-2.16, 0, 8.25]], "electronic_permittivity_tensor": [[2.99, 0, -0.28], [0, 2.6, 0], [-0.28, 0, 3.0]], "born_charges_e": [{"site": "Sr", "mean": 2.47, "tensor": [[2.34, 0.43, 0.05], [0.28, 2.58, 0.05], [0.31, -0.32, 2.48]]}, {"site": "Te1", "mean": 3.26, "tensor": [[4.7, 0, -1.37], [0, 1.26, 0], [-1.38, 0, 3.81]]}, {"site": "Te2", "mean": 2.87, "tensor": [[2.81, 0.93, -0.86], [0.44, 2.62, 0.22], [-0.88, -0.12, 3.18]]}, {"site": "O1", "mean": -1.63, "tensor": [[-2.08, -0.36, -0.18], [-0.2, -0.87, -0.07], [-0.27, -0.63, -1.93]]}, {"site": "O2", "mean": -1.96, "tensor": [[-2.4, 0.8, 1.44], [-0.02, -1.45, -0.6], [0.91, -0.83, -2.02]]}, {"site": "O3", "mean": -1.64, "tensor": [[-1.14, -0.56, -0.19], [-0.72, -1.87, -0.64], [-0.36, -0.2, -1.91]]}, {"site": "O4", "mean": -1.75, "tensor": [[-1.88, 0.39, 0.43], [0.27, -1.64, 0.08], [0.99, -0.28, -1.71]]}], "infrared_active_frequencies_cm-1": [42, 58, 63, 73, 96, 101, 107, 116, 129, 136, 150, 160, 170, 176, 193, 193, 218, 236, 254, 303, 323, 330, 346, 350, 401, 406, 472, 476, 561, 625, 701, 721, 728, 762, 768, 769], "permittivity_that_each_adds": [0.22, 0.19, 0.21, 0.02, 0.27, 0.04, 0.55, 0.0, 0.28, 0.03, 0.13, 0.02, 0.2, 0.31, 0.08, 0.01, 0.53, 0.55, 0.18, 0.01, 0.28, 0.06, 0.01, 0.19, 0.01, 0.05, 0.07, 0.06, 0.22, 0.04, 0.07, 0.04, 0.07, 0.03, 0.02, 0.01], "other_optical_frequencies_cm-1": [19, 26, 34, 71, 73, 87, 91, 93, 99, 111, 125, 131, 144, 151, 162, 170, 183, 197, 211, 227, 288, 290, 300, 319, 325, 344, 353, 399, 416, 474, 477, 588, 629, 700, 706, 734, 764, 770, 780], "highest_polar_longitudinal_frequency_cm-1": 789}, "structure": {"cell": {"a": 14.113, "b": 6.149, "c": 13.058, "beta": 95.86}, "sites": [["Sr", "8f", 0.224, 0.1751, 0.3521], ["Te", "4e", 0, 0.8913, 0.25], ["Te", "8f", 0.1394, 0.1481, 0.0737], ["O", "8f", 0.0568, 0.076, 0.3501], ["O", "8f", 0.1241, 0.0874, 0.6687], ["O", "8f", 0.1951, 0.3312, 0.1753], ["O", "8f", 0.2454, 0.0065, 0.0302]], "relaxed_in": "r²SCAN", "starting_structure": "a guess, made by putting other elements into another crystal's structure, and relaxing or resizing it with learned potentials"}, "ground_state": {"method": "r²SCAN", "program": "dft", "energy_above_hull_meV_per_atom": 40, "magnetic_order": "none"}, "notes_on_the_results": {"notes": ["Of the 5.06 that the ions add to the mean permittivity, 0.55 comes from the vibration at 107 cm⁻¹ (kinetic energy 45% O, 44% Te and 10% Sr), 0.55 from that at 236 cm⁻¹ (73% O and 19% Sr) and 0.53 from that at 218 cm⁻¹ (77% O and 15% Sr). The lowest vibration that adds 0.1 or more is at 42 cm⁻¹ (48% Te, 30% Sr and 23% O), and adds 0.22. The polar vibrations' mean frequency, weighted by what each adds and taken over inverse squares, is 113 cm⁻¹.", "The lowest optical vibration's kinetic energy is 79% Te and 17% O, and the highest one's 90% O and 10% Te.", "The lowest frequency is too near zero to tell whether the crystal would distort, since for such a vibration a real one under 20 cm⁻¹ can't be told from an imaginary one.", "The structure's symmetry forbids piezoelectricity."]}, "run_times": {"this_property": ["r²SCAN DFPT Γ-point phonons, permittivity and Born charges with their ground state (26 atoms, 24 k-points, further k-points of its own for the field's response): 3.0 min on 16 vCPUs (Intel Xeon)."]}}